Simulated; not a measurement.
{"material": "Mo", "structure_type": "bcc", "space_group": "Im-3m (229)", "method": "Plane-wave PAW DFT in our DFT code, on a perfect, fully ordered crystal. r²SCAN, PBEsol and RPBE each relaxed it at 0 K within its space group, and searched its primitive cell for a lower electronic or magnetic state. Each keeps its own lattice. The main method is r²SCAN, whose lattice and moments any further method takes, with no such search. Spin–orbit coupling is left out unless it's named. The values are thermal means at 295 K over the interpolated bands' Fermi surface, of both spins. ρλ is the resistivity times the mean free path if every state has the same path, and at equal specularity and reflection a lower one usually means that walls and grain boundaries cost less. Its mean is that of the mean conductivity. The ballistic conductance is per area of the named plane. Sheets are counted in the double-zone scheme where the space group sticks bands together. VASP's values are at 0 K, by linear tetrahedra on its own bands. These values have no lab check of their own.", "conventional_cell_by_method": {"r²SCAN": {"a_A": 3.1508}, "PBEsol": {"a_A": 3.1298}, "RPBE": {"a_A": 3.175}}, "primitive_cell_in_r²SCAN": {"vectors_A": [[-1.5754, 1.5754, 1.5754], [1.5754, -1.5754, 1.5754], [1.5754, 1.5754, -1.5754]], "fractional_sites": [["Mo", 0.0, 0.0, 0.0]]}, "by_method": {"r²SCAN": {"rho_lambda_1e-16_ohm_m2": 6.23, "ballistic_conductance_1e15_S_m2": {"(001)": 1.24, "(110)": 1.16, "(111)": 1.21, "mean over all planes": 1.2}, "area_of_both_spins_per_A2": 49.1, "mean_speed_1e5_m_s": 9.56, "states_per_eV_and_atom": 0.543}, "PBEsol": {"rho_lambda_1e-16_ohm_m2": 5.86, "ballistic_conductance_1e15_S_m2": {"(001)": 1.31, "(110)": 1.23, "(111)": 1.29, "mean over all planes": 1.28}, "area_of_both_spins_per_A2": 52.1, "mean_speed_1e5_m_s": 9.34, "states_per_eV_and_atom": 0.583}, "RPBE": {"rho_lambda_1e-16_ohm_m2": 6.2, "ballistic_conductance_1e15_S_m2": {"(001)": 1.24, "(110)": 1.16, "(111)": 1.22, "mean over all planes": 1.21}, "area_of_both_spins_per_A2": 49.3, "mean_speed_1e5_m_s": 8.93, "states_per_eV_and_atom": 0.601}, "r²SCAN with spin–orbit coupling": {"rho_lambda_1e-16_ohm_m2": 6.31, "ballistic_conductance_1e15_S_m2": {"(001)": 1.22, "(110)": 1.14, "(111)": 1.19, "mean over all planes": 1.19}, "area_of_both_spins_per_A2": 48.4, "mean_speed_1e5_m_s": 9.49, "states_per_eV_and_atom": 0.54}, "LAK": {"rho_lambda_1e-16_ohm_m2": 6.46, "ballistic_conductance_1e15_S_m2": {"(001)": 1.2, "(110)": 1.11, "(111)": 1.16, "mean over all planes": 1.16}, "area_of_both_spins_per_A2": 47.3, "mean_speed_1e5_m_s": 9.6, "states_per_eV_and_atom": 0.517}, "TASK": {"rho_lambda_1e-16_ohm_m2": 6.12, "ballistic_conductance_1e15_S_m2": {"(001)": 1.26, "(110)": 1.18, "(111)": 1.23, "mean over all planes": 1.23}, "area_of_both_spins_per_A2": 50.0, "mean_speed_1e5_m_s": 10.1, "states_per_eV_and_atom": 0.525}, "HSE06": {"rho_lambda_1e-16_ohm_m2": 6.77, "ballistic_conductance_1e15_S_m2": {"(001)": 1.15, "(110)": 1.06, "(111)": 1.11, "mean over all planes": 1.11}, "area_of_both_spins_per_A2": 45.2, "mean_speed_1e5_m_s": 10.7, "states_per_eV_and_atom": 0.436}, "r²SCAN in VASP": {"rho_lambda_1e-16_ohm_m2": 6.31, "ballistic_conductance_1e15_S_m2": {"(001)": 1.22, "(110)": 1.14, "(111)": 1.19, "mean over all planes": 1.19}, "area_of_both_spins_per_A2": 48.4, "mean_speed_1e5_m_s": 9.55, "states_per_eV_and_atom": 0.54}}, "mean_rho_lambda": {"range_across_methods_as_percent_of_their_mean": 14.0, "over_copper's_in_the_same_functional": {"r²SCAN": 0.947, "PBEsol": 0.899, "RPBE": 0.895, "r²SCAN with spin–orbit coupling": 0.959, "LAK": 0.98, "TASK": 0.931, "HSE06": 1.03, "r²SCAN in VASP": 0.961}}, "sheets_in_r²SCAN_at_0_K_with_at_least_1_percent_of_the_area": [{"copies": 1, "form": "closed, around electrons", "percent_of_the_area": 44.0, "mean_speed_1e5_m_s": 7.23}, {"copies": 1, "form": "closed, around holes", "percent_of_the_area": 21.0, "mean_speed_1e5_m_s": 13.2}, {"copies": 6, "form": "closed, around holes", "percent_of_the_area": 29.0, "mean_speed_1e5_m_s": 10.8}, {"copies": 6, "form": "closed, around electrons", "percent_of_the_area": 6.5, "mean_speed_1e5_m_s": 8.24}], "percent_of_the_projected_states_within_0.1_eV_of_the_Fermi_level_in_r²SCAN": {"Mo s": 6, "Mo p": 7, "Mo d": 87}, "run_times": ["r²SCAN relaxation of the crystal, with a search for lower electronic states, in our DFT code (1 atoms): 18 s on 16 vCPUs (AMD EPYC).", "PBEsol relaxation of the crystal, with a search for lower electronic states, in our DFT code (1 atoms): 16 s on 16 vCPUs (AMD EPYC).", "RPBE relaxation of the crystal, with a search for lower electronic states, in our DFT code (1 atoms): 13 s on 16 vCPUs (AMD EPYC).", "r²SCAN Fermi surface, in our DFT code (1 atoms): 6 s on 16 vCPUs (AMD EPYC).", "PBEsol Fermi surface, in our DFT code (1 atoms): 3 s on 16 vCPUs (AMD EPYC).", "RPBE Fermi surface, in our DFT code (1 atoms): 4 s on 16 vCPUs (AMD EPYC).", "r²SCAN with spin–orbit coupling Fermi surface, in our DFT code (1 atoms): 6 s on 16 vCPUs (AMD EPYC).", "LAK Fermi surface, in our DFT code (1 atoms): 5 s on 16 vCPUs (AMD EPYC).", "TASK Fermi surface, in our DFT code (1 atoms): 4 s on 16 vCPUs (AMD EPYC).", "HSE06 Fermi surface, in our DFT code (1 atoms): 6 s on 16 vCPUs (AMD EPYC)."]}